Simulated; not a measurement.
{"series": "Pairs of a vacancy of Ga with a defect on a site of Ga in β-Ga2O3, at the charge 0", "what_changes": "the partner", "about": "These values are gathered from the members' own records, and the series may have further members that aren't given here. A pair of members is compared in the methods that have both. The methods disagree on it if two put it in opposite orders, each by more than any stated margin, and it's otherwise too close to tell if one is within that margin. Signs are counted likewise. A percentage is null where the mean size is within the margin. Agreement between methods doesn't show that they're right.", "quantities": [{"quantity": "the relaxation volume, in Å³", "methods_and_checks": ["Plane-wave PAW DFT, from supercells' stresses, with each method on its own lattice. Against measurements, and as a share of their mean size, HSE06 missed the volumes of 12 dopants in Si, Ge, GaAs and diamond by 20% on average, the pressure shifts of 16 levels in Si, Ge, GaAs and InP by 19%, and the traceless dipoles of 6 defects in Si and diamond by 26%, with every clear sign right. Most of those levels' shifts are largely the band's own. No other host was checked, and so no oxide or nitride."], "members": [{"member": "Ge on a site of Ga", "HSE06": -6.1, "DD-r²SCAN": -6.4, "r²SCAN": -6.5}, {"member": "Hf on a site of Ga", "HSE06": 4.4, "DD-r²SCAN": 4.4, "r²SCAN": 3.7}, {"member": "Sn on a site of Ga", "HSE06": 2.8, "DD-r²SCAN": 2.5, "r²SCAN": 2.4}, {"member": "Ti on a site of Ga", "HSE06": -3.2, "DD-r²SCAN": -3.1, "r²SCAN": -3.4}, {"member": "Zr on a site of Ga", "HSE06": 4.9, "DD-r²SCAN": 5.1, "r²SCAN": 4.6}], "agreement": {"margin": 0.7, "all methods": {"on_each_member's_sign": {"agree": 5, "disagree": 0}, "on_each_pair's_order": {"agree": 9, "disagree": 0, "too_close_to_tell": 1}}, "DD-r²SCAN against HSE06": {"on_each_member's_sign": {"agree": 5, "disagree": 0}, "on_each_pair's_order": {"agree": 9, "disagree": 0, "too_close_to_tell": 1}, "mean_difference": -0.06, "mean_absolute_difference_as_percent_of_the_mean_size": 4.2, "mean_absolute_difference_in_changes_between_members_as_percent_of_their_mean_size": 4.7}, "r²SCAN against HSE06": {"on_each_member's_sign": {"agree": 5, "disagree": 0}, "on_each_pair's_order": {"agree": 9, "disagree": 0, "too_close_to_tell": 1}, "mean_difference": -0.4, "mean_absolute_difference_as_percent_of_the_mean_size": 9.3, "mean_absolute_difference_in_changes_between_members_as_percent_of_their_mean_size": 3.7}}}]}